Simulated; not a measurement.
{"property": "how strain changes a point defect's energies", "host": "crystalline InGaZnO4 with Ga and Zn ordered", "formula": "InGaZnO4", "defect": "Al on a site of Zn paired with a vacancy of In", "symbol": "Al_Zn–v_In", "method": "Plane-wave PAW DFT, in a supercell of 168 sites with one k-point away from Γ, Gaussian smearing of 0.01 eV and no symmetry, at 0 K and without vibrations, dispersion or spin–orbit coupling. Each charge starts from its own lowest site, structure and spin, which a search of many sites, rebonded shapes and random moves had found in r²SCAN and HSE06, without strain and with an older build. HSE06 relaxed the atoms to 0.005 eV/Å without strain, and to 0.01 at each strain of the series. DD-r²SCAN, r²SCAN and HSEsol each moved the atoms again, without strain. Each method has its own lattice and elastic constants, and its cutoff's middle is 510 eV in HSE06, 570 eV in DD-r²SCAN, 570 eV in r²SCAN and 570 eV in HSEsol. DD-r²SCAN is a dielectric-dependent global hybrid on r²SCAN, whose 24.7% of exact exchange is the inverse of r²SCAN's optical permittivity. Each relaxed cell was searched for lower electronic states, with an open shell's net spin held. A strained one starts from the unstrained structure and magnetic order, so another form may come lower under strain. Dipoles come from the stress less the perfect supercell's, averaged over the defect's own symmetry. Charged formation energies have Kumagai and Oba's correction, with r²SCAN's static permittivity and its slope in the strain. Their dipoles take the band edge's own slope, in place of the program's estimated offset.", "known_error": "Against measurements, and as a share of their mean size, HSE06 missed the volumes of 12 dopants in Si, Ge, GaAs and diamond by 20% on average, the pressure shifts of 16 levels in Si, Ge, GaAs and InP by 19%, and the traceless dipoles of 6 defects in Si and diamond by 26%, with every clear sign right. Most of those levels' shifts are largely the band's own. No other host was checked, and so no oxide or nitride.", "definitions": "Strain and stress are positive in tension. The conventional cell's a lies along x and its b in the plane of x and y, and tensors are listed as xx, yy, zz, yz, xz and xy. The elastic dipole is minus the formation energy's slope in the strain, with the atoms' chemical potentials fixed. The relaxation volume is that energy's slope in the pressure, where 1 Å³ is 6.24 meV/GPa. It's the crystal's change of volume at a fixed number of sites. An atom's listed neighbours are only its nearest, and may leave out bonds that are over about a tenth longer. So these volumes and the series leave out the new site that a vacancy's atom may take elsewhere, which its formation volume and enthalpy would include. A charged defect's values depend on where its electrons go, and have the Fermi level tied to the valence band's top unless they name the conduction band. Where a strain splits either edge, dipoles and slopes take its mean, while the series takes the highest valence state and the lowest conduction one. Under biaxial strain the crystal is a film on the named plane with a free face, and under uniaxial stress a bar along the named direction with free sides, both by linear elasticity. The values hold only for the printed form and its copies under the host's symmetry. Any form on an unlike site or along an unlike bond wasn't strained, though it can lie close in energy and have slopes of the other sign.", "notes": ["By the search it can also take the charge +1, at which it wasn't strained.", "All the methods share a supercell and k-point that needn't have the host's symmetry. Where an unpaired electron has nearly equal orbitals to choose from, that can pick one or turn the dipole.", "r²SCAN has no value for the charge -1, since its spin was shared out differently."], "host_crystal": {"space_group": "P2/m", "a_b_c_Å": {"HSE06": [5.751, 3.292, 8.862], "DD-r²SCAN": [5.718, 3.272, 8.774], "r²SCAN": [5.758, 3.296, 8.828], "HSEsol": [5.709, 3.269, 8.758]}, "β_in_HSE06_degrees": 103.1, "volume_per_atom_Å3": {"HSE06": 11.67, "DD-r²SCAN": 11.42, "r²SCAN": 11.65, "HSEsol": 11.37}, "bulk_modulus_GPa": {"HSE06": 171, "DD-r²SCAN": 189, "r²SCAN": 176, "HSEsol": 187}, "elastic_constants_in_HSE06_GPa": {"C11": 278, "C12": 146, "C13": 133, "C15": 8, "C22": 283, "C23": 132, "C25": -10, "C33": 206, "C35": 2, "C44": 73, "C46": -11, "C55": 71, "C66": 66}, "band_gap_eV": {"HSE06": 3.03, "DD-r²SCAN": 4.2, "r²SCAN": 1.79, "HSEsol": 3.04}, "gap_under_pressure_meV_per_GPa": {"HSE06": 23.1, "DD-r²SCAN": 23.0, "r²SCAN": 19.7, "HSEsol": 22.7}, "dipole_to_add_per_unit_charge_for_the_conduction_band_in_HSE06_eV": [6.1, 8.3, 1.0, 0.0, 0.0, 0.0]}, "states": [{"charge": -1, "net_spin_μB": 1, "structure_in_HSE06": {"point_group_within_0.04_Å": "m", "in_words": "One Al has 4 O at 1.75 to 1.84 Å, and lies on a site of Zn, which in the perfect crystal has 5 neighbours at a mean 2.06 Å. A site of In, which in the perfect crystal has 6 neighbours at a mean 2.19 Å, is empty, with 6 O at 2.37 to 2.46 Å from its middle. The host's other largest moves are O by 0.32 Å. The largest moments, in μB, are 0.88 on O.", "nearest_atoms_Å": ["Al -0.98 0.00 1.47", "O -1.17 0.00 -0.27", "O -1.90 -1.52 1.88", "O -1.89 1.52 1.88", "O 0.83 0.00 1.77", "O 3.07 0.00 -2.59", "O 2.05 -1.80 -0.26", "O 2.05 1.80 -0.24", "O -0.10 1.83 -2.66", "O -0.10 -1.84 -2.67"]}, "Bader_charges_and_volumes_in_HSE06": "Al +2.57 e and 3.5 Å³; the perfect host's Ga +1.99 e and 8.0 Å³; the perfect host's In +1.98 e and 11.6 Å³; the perfect host's O -1.33 e and 13.1 Å³; the perfect host's Zn +1.35 e and 9.8 Å³", "elastic_dipole_eV": {"HSE06": [-7.1, -3.7, -2.2, 0.0, 1.8, 0.0], "DD-r²SCAN": [-7.7, -4.3, -1.5, 0.0, 1.9, 0.0], "HSEsol": [-6.9, -3.9, -2.8, 0.0, 1.8, 0.0]}, "relaxation_volume_Å3": {"HSE06": -3.5, "DD-r²SCAN": -3.3, "HSEsol": -3.6}, "relaxation_volume_with_the_Fermi_level_at_the_conduction_band_Å3": {"HSE06": -7.2, "DD-r²SCAN": -6.9, "HSEsol": -7.2}, "slopes_of_the_formation_energy": {"meV_per_%_of_biaxial_strain": {"(0 0 1)": {"HSE06": 79, "DD-r²SCAN": 100, "HSEsol": 72}}, "meV_per_%_of_strain_under_uniaxial_stress": {"[1 0 0]": {"HSE06": 52, "DD-r²SCAN": 59, "HSEsol": 46}}}}, {"charge": -2, "net_spin_μB": 0, "structure_in_HSE06": {"point_group_within_0.1_Å": "m", "in_words": "One Al has 4 O at 1.75 to 1.84 Å, and lies on a site of Zn, which in the perfect crystal has 5 neighbours at a mean 2.06 Å. A site of In, which in the perfect crystal has 6 neighbours at a mean 2.19 Å, is empty, with 6 O at 2.41 to 2.48 Å from its middle. The host's other largest moves are O by 0.32 Å.", "nearest_atoms_Å": ["Al -0.98 0.00 1.47", "O -1.17 -0.01 -0.27", "O -1.90 1.51 1.87", "O -1.90 -1.52 1.88", "O 0.83 0.00 1.78", "O 3.14 0.01 -2.54", "O -0.11 1.84 -2.66", "O 2.06 -1.85 -0.23", "O 2.06 1.84 -0.21", "O -0.12 -1.85 -2.68"]}, "Bader_charges_and_volumes_in_HSE06": "Al +2.57 e and 3.5 Å³", "elastic_dipole_eV": {"HSE06": [-6.4, -3.5, -4.4, 0.0, 1.1, 0.0], "DD-r²SCAN": [-7.2, -4.3, -3.8, 0.0, 1.2, 0.0], "r²SCAN": [-7.6, -5.0, -5.7, 0.0, 1.6, 0.0], "HSEsol": [-6.4, -3.6, -4.8, 0.0, 1.1, 0.0]}, "relaxation_volume_Å3": {"HSE06": -4.4, "DD-r²SCAN": -4.1, "r²SCAN": -5.5, "HSEsol": -4.2}, "relaxation_volume_with_the_Fermi_level_at_the_conduction_band_Å3": {"HSE06": -11.8, "DD-r²SCAN": -11.5, "r²SCAN": -11.8, "HSEsol": -11.5}, "slopes_of_the_formation_energy": {"meV_per_%_of_biaxial_strain": {"(0 0 1)": {"HSE06": 40, "DD-r²SCAN": 68, "r²SCAN": 54, "HSEsol": 40}}, "meV_per_%_of_strain_under_uniaxial_stress": {"[1 0 0]": {"HSE06": 35, "DD-r²SCAN": 44, "r²SCAN": 38, "HSEsol": 33}}}}], "levels": [{"transition": "(-1/-2)", "above_the_valence_band_eV": {"HSE06": 1.29, "DD-r²SCAN": 1.94, "HSEsol": 1.17}, "growth_of_its_distance_from_the_valence_band_meV_per_GPa": {"HSE06": -6, "DD-r²SCAN": -5, "HSEsol": -4}, "growth_of_its_distance_from_the_conduction_band_meV_per_GPa": {"HSE06": 29, "DD-r²SCAN": 28, "HSEsol": 27}}], "agreement_of_the_methods": "Each of the defect's volumes and slopes has 3 to 4 methods. Of the 10 that aren't close to zero, they agree on every sign, and their range is a median 23% of the largest size. They agree on the order of the charges' volumes.", "series_in_HSE06": {"hydrostatic_pressure": {"volume_change_%": [-1.5, 0.0, 1.5], "pressure_GPa": [2.68, 0.0, -2.45], "band_gap_eV": [3.092, 3.032, 2.974], "charge_-1": {"change_in_formation_energy_meV": [-63, 0, 48], "mean_distance_from_Al_to_its_4_nearest_O_Å": [1.802, 1.805, 1.807], "mean_distance_from_an_empty_site_of_In_to_its_neighbours_Å": [2.403, 2.429, 2.452]}, "charge_-2": {"change_in_formation_energy_meV": [-79, 0, 65], "mean_distance_from_Al_to_its_4_nearest_O_Å": [1.802, 1.804, 1.807], "mean_distance_from_an_empty_site_of_In_to_its_neighbours_Å": [2.436, 2.459, 2.48]}, "(-1/-2)_above_the_valence_band_eV": [1.277, 1.293, 1.311]}, "biaxial_strain_on_(0 0 1)": {"strain_%": [-2.0, -1.0, 0.0, 1.0, 2.0], "stress_GPa": [-5.47, -2.64, 0.0, 2.47, 4.77], "volume_change_per_unit_strain": 0.71, "band_gap_eV": [3.303, 3.166, 3.032, 2.904, 2.783], "rise_of_the_valence_top_beyond_its_mean_slope_meV": [0, 0, 0, -1, -5], "charge_-1": {"change_in_formation_energy_meV": [-296, -113, 0, 52, 60], "mean_distance_from_Al_to_its_4_nearest_O_Å": [1.779, 1.79, 1.805, 1.822, 1.836], "mean_distance_from_an_empty_site_of_In_to_its_neighbours_Å": [2.375, 2.402, 2.429, 2.452, 2.47]}, "charge_-2": {"change_in_formation_energy_meV": [-227, -78, 0, 16, -12], "mean_distance_from_Al_to_its_4_nearest_O_Å": [1.778, 1.789, 1.804, 1.822, 1.836], "mean_distance_from_an_empty_site_of_In_to_its_neighbours_Å": [2.404, 2.431, 2.459, 2.483, 2.504]}, "(-1/-2)_above_the_valence_band_eV": [1.362, 1.328, 1.293, 1.257, 1.222]}, "uniaxial_stress_along_[1 0 0]": {"strain_%": [-1.0, 0.0, 1.0], "stress_GPa": [-1.73, 0.0, 1.7], "volume_change_per_unit_strain": 0.24, "band_gap_eV": [3.063, 3.032, 3.002], "charge_-1": {"change_in_formation_energy_meV": [-59, 0, 45], "mean_distance_from_Al_to_its_4_nearest_O_Å": [1.798, 1.805, 1.812], "mean_distance_from_an_empty_site_of_In_to_its_neighbours_Å": [2.42, 2.429, 2.437]}, "charge_-2": {"change_in_formation_energy_meV": [-43, 0, 27], "mean_distance_from_Al_to_its_4_nearest_O_Å": [1.797, 1.804, 1.812], "mean_distance_from_an_empty_site_of_In_to_its_neighbours_Å": [2.45, 2.459, 2.468]}, "(-1/-2)_above_the_valence_band_eV": [1.309, 1.293, 1.275]}}, "run_times": ["HSE06 relaxation and search for lower states of the perfect supercell, in the DFT code (168 atoms): 39 s on one H100.", "HSE06 relaxation and search for lower states, in the DFT code, 2 runs (167 atoms): 32 to 42 s each on one H200.", "HSE06 relaxations and searches for lower states under strain of the perfect supercell, in the DFT code, 3 runs (168 atoms): 62 to 110 s each on one H200.", "HSE06 relaxations and searches for lower states under strain, in the DFT code (167 atoms): 296 s on one H100.", "HSE06 relaxations and searches for lower states under strain, in the DFT code (167 atoms): 225 s on one H200.", "DD-r²SCAN relaxation and search for lower states of the perfect supercell, in the DFT code (168 atoms): 48 s on one H200.", "DD-r²SCAN relaxation and search for lower states, in the DFT code (167 atoms): 52 s on one H200.", "DD-r²SCAN relaxation and search for lower states, in the DFT code (167 atoms): 52 s on one H100.", "r²SCAN relaxation and search for lower states of the perfect supercell, in the DFT code (168 atoms): 88 s on 16 vCPUs (AMD EPYC).", "r²SCAN relaxation and search for lower states, in the DFT code, 2 runs (167 atoms): 80 to 216 s each on 16 vCPUs (AMD EPYC).", "HSEsol relaxation and search for lower states of the perfect supercell, in the DFT code (168 atoms): 53 s on one H200.", "HSEsol relaxation and search for lower states, in the DFT code, 2 runs (167 atoms): 57 to 59 s each on one H200."]}